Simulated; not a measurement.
{"material": "amorphous Si₆₃La₂₀Al₁₇ oxynitride with 40% N", "family": "silicate, aluminate and oxynitride glasses", "design": {"Al": 17, "Mg": 0, "Sr": 0, "La": 20, "Y": 0, "Sc": 0, "Ta": 0, "Ti": 0, "nitrogen": 40}, "nominal_atomic_percent": {"Si": 25.07, "La": 7.96, "Al": 6.77, "O": 36.12, "N": 24.08}, "method": "One small cell of this glass, which a learned potential quenched from the melt. r²SCAN in the DFT code relaxed the atoms without spin, in a cell whose volume the potential had set, and HSE06 was run on the result. A gap lies between a cell's highest filled and lowest empty levels at Γ, so tail and defect states count. The formation energy is from the elements' crystals and O₂ and N₂ molecules, with no correction. The quench is many orders of magnitude faster than any real melt's, and the glass has no hydrogen or pores, so a deposited film may be denser or lighter. This composition may crystallise, unmix or lose nitrogen when it is really melted.", "check_against_measurements": "None of these values has been checked against measurements.", "atoms_in_the_cell": {"Al": 5, "La": 6, "N": 19, "O": 28, "Si": 20}, "shows_crystalline_order": false, "formation_energy_ev_per_atom": -2.281, "r2scan_gap_ev": 3.7, "hse06_gap_ev": 4.664, "relaxation": {"converged": true, "steps": 6, "energy_change_ev": -0.108, "largest_force_left_ev_per_angstrom": 0.062}, "structure_from_the_learned_potential": {"cubic_cell_side_angstrom": 10.066, "positions_angstrom": {"Al": [[4.634, 0.009, 6.527], [3.947, 7.343, 8.901], [9.868, 0.795, 8.219], [6.118, 7.261, 6.572], [9.73, 0.512, 1.101]], "La": [[3.416, 3.418, 4.867], [0.581, 6.447, 0.93], [1.411, 0.625, 5.665], [6.264, 9.708, 1.199], [5.611, 2.827, 8.93], [7.281, 3.762, 5.308]], "N": [[1.321, 7.514, 6.354], [8.398, 1.17, 2.183], [4.048, 0.651, 2.697], [8.648, 3.685, 3.34], [1.129, 4.337, 2.399], [3.506, 8.983, 5.311], [7.292, 9.054, 3.245], [4.254, 5.312, 9.131], [6.696, 3.151, 1.204], [1.871, 3.997, 9.901], [1.248, 1.539, 1.434], [1.381, 9.764, 8.082], [8.548, 5.841, 10.027], [2.044, 9.318, 2.999], [2.542, 4.313, 7.069], [4.249, 6.788, 6.983], [6.208, 9.025, 5.851], [7.548, 1.345, 4.943], [4.792, 7.967, 3.124]], "O": [[9.025, 0.783, 9.66], [0.162, 5.09, 4.978], [5.485, 3.756, 3.689], [9.658, 7.743, 8.62], [4.149, 3.663, 1.289], [6.105, 0.994, 7.289], [0.018, 4.629, 8.25], [3.582, 1.582, 8.836], [8.782, 0.188, 6.96], [5.673, 5.688, 1.95], [2.797, 9.733, 0.39], [0.382, 7.262, 3.664], [3.158, 6.069, 1.416], [1.035, 2.684, 4.574], [9.975, 8.849, 1.592], [5.161, 4.167, 6.712], [4.014, 9.193, 8.139], [2.128, 7.303, 9.022], [6.543, 6.686, 4.929], [0.788, 2.239, 7.757], [7.706, 3.604, 8.342], [9.384, 3.351, 0.582], [7.457, 8.386, 10.005], [7.203, 6.879, 7.825], [3.628, 1.414, 5.937], [2.643, 6.278, 4.722], [9.704, 9.819, 4.104], [4.761, 7.767, 0.394]], "Si": [[7.281, 0.354, 6.297], [2.576, 0.491, 1.809], [4.602, 6.888, 1.764], [3.683, 9.264, 3.602], [2.892, 0.141, 8.893], [6.281, 8.156, 4.205], [8.187, 2.862, 1.923], [3.342, 4.739, 0.359], [0.218, 3.88, 3.76], [0.461, 8.798, 3.117], [1.058, 8.05, 8.006], [3.07, 7.447, 5.873], [8.148, 0.391, 3.682], [3.991, 5.07, 7.461], [1.396, 3.73, 8.154], [8.79, 4.385, 9.242], [1.022, 3.212, 1.145], [8.123, 7.229, 9.123], [0.995, 6.466, 4.99], [5.581, 4.042, 2.081]]}}, "structure_relaxed_by_dft": {"cubic_cell_side_angstrom": 10.066, "positions_angstrom": {"Al": [[4.635, 0.026, 6.522], [3.943, 7.364, 8.894], [9.863, 0.796, 8.234], [6.111, 7.264, 6.561], [9.721, 0.522, 1.107]], "La": [[3.406, 3.409, 4.839], [0.553, 6.429, 0.897], [1.404, 0.624, 5.66], [6.291, 9.726, 1.213], [5.595, 2.848, 8.915], [7.256, 3.78, 5.289]], "N": [[1.34, 7.508, 6.363], [8.39, 1.187, 2.195], [4.049, 0.628, 2.679], [8.655, 3.697, 3.355], [1.146, 4.32, 2.423], [3.507, 9.004, 5.297], [7.299, 9.068, 3.262], [4.258, 5.319, 9.114], [6.733, 3.183, 1.191], [1.896, 3.974, 9.913], [1.246, 1.526, 1.448], [1.372, 9.759, 8.095], [8.51, 5.83, 10.034], [2.044, 9.264, 2.988], [2.527, 4.319, 7.069], [4.242, 6.794, 6.962], [6.201, 9.034, 5.851], [7.557, 1.349, 4.962], [4.813, 7.983, 3.108]], "O": [[9.009, 0.779, 9.67], [0.211, 5.074, 4.995], [5.489, 3.758, 3.668], [9.646, 7.708, 8.604], [4.189, 3.671, 1.267], [6.089, 1.017, 7.291], [0.021, 4.625, 8.315], [3.581, 1.573, 8.871], [8.763, 0.173, 6.991], [5.69, 5.705, 1.93], [2.79, 9.722, 0.396], [0.338, 7.254, 3.689], [3.167, 6.076, 1.401], [1.047, 2.666, 4.569], [9.958, 8.846, 1.604], [5.16, 4.204, 6.689], [4.015, 9.185, 8.154], [2.115, 7.296, 9.014], [6.533, 6.681, 4.923], [0.78, 2.241, 7.769], [7.721, 3.563, 8.367], [9.402, 3.349, 0.617], [7.445, 8.39, 9.941], [7.204, 6.829, 7.79], [3.614, 1.429, 5.935], [2.645, 6.317, 4.695], [9.72, 9.828, 4.101], [4.763, 7.778, 0.386]], "Si": [[7.275, 0.364, 6.318], [2.567, 0.466, 1.818], [4.611, 6.899, 1.753], [3.677, 9.26, 3.577], [2.892, 0.134, 8.908], [6.284, 8.154, 4.206], [8.205, 2.879, 1.931], [3.352, 4.748, 0.356], [0.226, 3.875, 3.778], [0.452, 8.782, 3.124], [1.041, 8.047, 8.006], [3.074, 7.466, 5.857], [8.163, 0.408, 3.696], [3.975, 5.083, 7.447], [1.393, 3.729, 8.162], [8.777, 4.358, 9.273], [1.051, 3.199, 1.164], [8.094, 7.199, 9.099], [1.004, 6.47, 4.996], [5.609, 4.059, 2.066]]}}, "run_times": ["a learned potential's quench at 7 K/ps in LAMMPS, 4 melts to a run, 4 runs (397 to 402 atoms): 4,284 to 4,327 s each on 4 vCPUs (AMD EPYC).", "a learned potential's quench of 6 small cells in LAMMPS (78 atoms): 190 s on 4 vCPUs (AMD EPYC).", "r²SCAN relaxation, 6 runs (78 to 80 atoms): 36 to 65 s each on 16 vCPUs (Intel Xeon).", "r²SCAN single point, 6 runs (78 to 80 atoms): 6 to 8 s each on 16 vCPUs (AMD EPYC).", "HSE06 single point, 6 runs (78 to 80 atoms): 12 to 32 s each on 16 vCPUs (AMD EPYC, Intel Xeon)."]}